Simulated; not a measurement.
{"material": "Pnma SnSe(100) on P3₂21 SiO₂(10-10)", "family": "junctions of semiconductors and insulators", "design": {"substrate": "SiO2", "film": "SnSe", "fit": 1}, "method": "One abrupt interface between two stoichiometric slabs in vacuum, at 0 K, with the film strained to the substrate. Indices are on the axes of each space group's standard setting. Each crystal was relaxed beforehand in r²SCAN+rVV10 in VASP. The learned potential PET-MAD ranked its faces and endings, and with D3 chose the arrangement, and but for magnetic metals and some other magnets set the film's thinning and inner displacements and each slab's far face, which DFT holds as they are. r²SCAN+rVV10 in our DFT code (PAW, 480 eV, dipole correction) relaxed up to 6 Å on each side of the interface, and the same atoms of each slab alone, for up to three pairs of endings. The values are those of the pair with the highest work of separation less the cost of its two cuts, which is the potential's less what the bare slabs gain in DFT. Band edges are those of the unstrained bulk crystals in HSE06, plus any spin–orbit shift from r²SCAN in VASP, lined up by the atoms' potentials in each slab's middle, and followed to the interface along any field there.", "check_against_measurements": {"summary": "The valence offsets were compared with published measurements on 103 pairs, whatever face was measured, and the conduction offsets on 40, many of them derived from measured gaps. They were 0.91 and 0.93 eV off (root mean square). Half of the valence offsets were within 0.38 eV, but 19 missed by over 1 eV, and the worst by 3.9 eV. Sorted afterwards, those with a face that is said to be made neutral by a partly filled plane, or with a warning of a field, did no better than predicting no change, and those with a gap of over 6 eV were about 1.2 eV off. The work and the dipole are unchecked. About a fifth of the library was added after this comparison: most of its magnets, ordered alloys and semimetals, every crystal of over 24 atoms, and those with Pr, Nd or a noble gas.", "properties": {"valence offset": {"bar": "missed, with a mean error in a change of 0.92 eV, against a bar of 0.35 and 1.76 for predicting no change", "least_change_taken_as_resolved": "0.95 eV"}, "conduction offset": {"bar": "missed, with a mean error in a change of 0.70 eV, against a bar of 0.35 and 1.42 for predicting no change", "least_change_taken_as_resolved": "0.95 eV"}}}, "warnings": ["Nothing tests how far the two crystals would react in time, or whether this interface could be grown. Other faces, endings or oxygen contents can give very different values."], "caution": "Some of these results are doubtful; see the notes after them.", "substrate": {"formula": "SiO2", "space_group": "P3_221", "lattice_lengths_A": [4.874, 4.874, 5.383], "face": "(10-10)", "cells_in_the_ending": 1, "outer_planes_before_relaxing": "O, SiO at 0.7 Å, SiO at 1.2 Å, O at 1.9 Å", "on_the_relaxed_bare_face": "each element's outermost atom lies at a depth of 0.0 Å for O and 0.8 Å for Si", "hse06_gap_eV": 7.86, "r2scan_rvv10_gap_without_spin_orbit_coupling_eV": 6.59, "spin_orbit_coupling_included": false, "bare_ionisation_energy_eV": 9.69, "bare_electron_affinity_eV": 1.82}, "film": {"formula": "SnSe", "space_group": "Pnma", "lattice_lengths_A": [11.486, 4.112, 4.608], "face": "(100)", "cells_in_the_ending": 1, "outer_planes_before_relaxing": "Sn, Se at 0.3 Å, Se at 2.7 Å", "on_the_relaxed_bare_face": "each element's outermost atom lies at a depth of 0.0 Å for Sn and 0.4 Å for Se", "note": "The lattice lengths are the unstrained crystal's, and the bare levels the strained film's.", "hse06_gap_eV": 0.98, "r2scan_rvv10_gap_without_spin_orbit_coupling_eV": 0.84, "spin_orbit_coupling_included": true, "bare_ionisation_energy_eV": 4.62, "bare_electron_affinity_eV": 3.63}, "fit": "6 cells of SnSe(100) on 4 of SiO₂(10-10), with [012] along [1-210], in 104.9 Å² and 276 atoms; the film is strained by −3.4% and −4.5% in the plane and +2.1% along its normal", "values": {"valence_offset_eV": 4.12, "conduction_offset_eV": -2.77, "work_of_separation_J_per_m2": 0.77, "shortest_distance_across_A": 2.05, "interface_dipole_eV": -0.96, "alignment": "straddling (type I), with the lower conduction edge in SnSe and the higher valence edge in SnSe"}, "standard_errors": {}, "definitions": {"valence_offset_eV": "The film's valence edge less the substrate's.", "conduction_offset_eV": "The film's conduction edge less the substrate's.", "work_of_separation_J_per_m2": "The energy to part the interface into two relaxed slabs, with the film still strained.", "shortest_distance_across_A": "The shortest distance between an atom of the substrate and one of the film.", "interface_dipole_eV": "How far joining raises the film's levels against the substrate's, from where a common vacuum level puts them."}, "search": ["the learned potential PET-MAD, with D3's dispersion, relaxed 64 placings of 2 pairs of endings, and has a work of separation of 0.85 J/m² for this one", "SiO₂ ends, before relaxing and in one cell of its face, in O, SiO at 0.7 Å, SiO at 1.2 Å, O at 1.9 Å", "SnSe ends, before relaxing and in one cell of its face, in Sn, Se at 0.3 Å, Se at 2.7 Å"], "other_endings": ["in the same DFT with SiO₂ ending in O, Si at 0.6 Å, O at 1.1 Å, O at 1.7 Å, which ranks 0.09 J/m² behind: valence offset +3.80 eV, conduction offset −3.08 eV, dipole −2.78 eV and work of separation 1.00 J/m², with a bare ionisation energy of 11.19 eV for SiO₂ and Sn–O nearest across (its joined cell's furthest atom, of O, moved 1.35 Å; less sure, for a rearranged joined cell)"], "bonding": "shortest distance across 2.05 Å (Sn–O, the film's atom first); contacts within 1.17 times their covalent radii and 0.7 Å of both atoms' shortest: Sn–O 2.9 per nm² at 2.05–2.08 Å, Se–Si 1.0 per nm² at 2.27 Å, Sn–Si 1.9 per nm² at 2.70–2.72 Å", "structure": {"cell_A": [[-9.748, 0.0, 0.0], [-4.874, -10.766, 0.0], [0.0, 0.0, 57.6]], "symbols": "O Si O O O Si Si O O O Si O O O Si Si O O O Si O O O Si Si O O O Si O O O Si Si O O O Si O O O Si Si O O O Si O O O Si Si O O O Si O O O Si Si O O O Si O O O Si Si O O O Si O O O Si Si O O O Si O O O Si Si O O O Si O O O Si Si O O O Si O O O Si Si O O O Si O O O Si Si O O O Si O O O Si Si O O O Si O O O Si Si O O O Si O O O Si Si O O O Si O O O Si Si O O O Si O O O Si Si O O O Si O O O Si Si O O O Si O O O Si Si O O Sn Se Se Sn Sn Se Se Sn Sn Se Se Sn Sn Se Se Sn Sn Se Se Sn Sn Se Se Sn Sn Se Se Sn Sn Se Se Sn Sn Se Se Sn Sn Se Se Sn Sn Se Se Sn Sn Se Se Sn Sn Se Se Sn Sn Se Se Sn Sn Se Se Sn Sn Se Se Sn Sn Se Se Sn Sn Se Se Sn Sn Se Se Sn Sn Se Se Sn Sn Se Se Sn Sn Se Se Sn Sn Se Se Sn Sn Se Se Sn", "substrate_atoms": 180, "positions_from_the_learned_potential_A": [[-5.28, -0.88, 6.66], [-9.78, -1.63, 7.91], [-5.61, -2.96, 8.46], [-8.67, -1.19, 9.01], [-7.62, -4.21, 9.6], [-6.15, -3.59, 9.84], [-8.59, -5.39, 10.12], [-5.19, -4.78, 10.35], [-6.19, -2.41, 10.95], [-8.05, -0.62, 11.5], [-7.13, -1.8, 12.11], [-8.07, -2.99, 12.67], [-6.2, -1.19, 13.27], [-5.22, -4.19, 13.84], [-8.62, -3.59, 14.07], [-6.18, -5.38, 14.37], [-7.66, -4.78, 14.59], [-8.64, -2.4, 15.16], [-5.64, -0.6, 15.76], [-9.57, -1.79, 16.33], [-5.64, -2.98, 16.9], [-8.64, -1.19, 17.49], [-7.66, -4.19, 18.06], [-6.18, -3.59, 18.29], [-8.62, -5.38, 18.59], [-5.22, -4.78, 18.81], [-6.2, -2.4, 19.38], [-8.07, -0.6, 19.98], [-7.14, -1.79, 20.55], [-8.07, -2.98, 21.12], [-6.2, -1.19, 21.71], [-5.22, -4.19, 22.28], [-8.62, -3.59, 22.51], [-6.17, -5.39, 22.81], [-7.65, -4.77, 23.05], [-8.65, -2.43, 23.65], [-5.72, -0.63, 24.18], [-9.57, -1.71, 24.74], [-5.68, -2.96, 25.39], [-8.61, -1.24, 25.98], [-7.7, -4.03, 26.83], [-6.13, -3.56, 26.82], [-8.94, -5.0, 27.17], [-5.28, -4.91, 27.15], [-5.87, -2.44, 27.94], [-0.4, -0.88, 6.66], [-4.91, -1.63, 7.91], [-10.49, -2.96, 8.46], [-3.8, -1.19, 9.01], [-2.75, -4.21, 9.6], [-11.03, -3.59, 9.84], [-3.71, -5.39, 10.12], [-10.07, -4.78, 10.35], [-1.31, -2.41, 10.95], [-3.18, -0.62, 11.5], [-2.26, -1.8, 12.11], [-3.2, -2.99, 12.67], [-1.33, -1.19, 13.27], [-10.09, -4.19, 13.84], [-3.74, -3.59, 14.07], [-11.05, -5.38, 14.37], [-2.78, -4.78, 14.59], [-3.77, -2.4, 15.16], [-0.76, -0.6, 15.76], [-4.7, -1.79, 16.33], [-10.51, -2.98, 16.9], [-3.77, -1.19, 17.49], [-2.78, -4.19, 18.06], [-11.05, -3.59, 18.29], [-3.74, -5.38, 18.59], [-10.09, -4.78, 18.81], [-1.33, -2.4, 19.38], [-3.2, -0.6, 19.98], [-2.26, -1.79, 20.55], [-3.2, -2.98, 21.12], [-1.33, -1.19, 21.71], [-10.09, -4.19, 22.28], [-3.74, -3.59, 22.51], [-11.05, -5.41, 22.83], [-2.76, -4.76, 23.06], [-3.84, -2.39, 23.55], [-0.62, -0.46, 24.16], [-4.77, -1.8, 24.71], [-10.73, -2.7, 25.26], [-3.66, -1.12, 25.63], [-2.95, -4.06, 26.35], [-1.67, -3.14, 26.64], [-3.73, -5.34, 26.97], [-10.28, -4.08, 27.32], [-2.21, -1.86, 27.55], [-5.28, -6.26, 6.66], [-9.78, -7.01, 7.91], [-5.61, -8.35, 8.46], [-8.67, -6.57, 9.01], [-7.62, -9.59, 9.6], [-6.15, -8.97, 9.84], [-3.71, -0.0, 10.12], [-5.19, -10.17, 10.35], [-6.19, -7.79, 10.95], [-8.05, -6.01, 11.5], [-7.13, -7.19, 12.11], [-8.07, -8.37, 12.67], [-6.2, -6.57, 13.27], [-5.22, -9.58, 13.84], [-8.62, -8.97, 14.07], [-1.31, 0.0, 14.37], [-7.66, -10.16, 14.59], [-8.64, -7.78, 15.16], [-5.64, -5.99, 15.76], [-9.57, -7.18, 16.33], [-5.64, -8.37, 16.9], [-8.64, -6.57, 17.49], [-7.66, -9.58, 18.06], [-6.18, -8.97, 18.29], [-3.74, 0.0, 18.59], [-5.22, -10.16, 18.81], [-6.2, -7.78, 19.38], [-8.07, -5.99, 19.98], [-7.14, -7.18, 20.55], [-8.07, -8.37, 21.12], [-6.2, -6.57, 21.71], [-5.22, -9.58, 22.28], [-8.62, -8.97, 22.51], [-6.18, -10.75, 22.78], [-7.66, -10.16, 23.04], [-8.64, -7.79, 23.68], [-5.59, -5.98, 24.2], [-9.54, -7.18, 24.91], [-5.51, -8.32, 25.43], [-8.91, -6.22, 26.11], [-6.56, -10.3, 26.64], [-5.57, -9.05, 26.88], [-2.93, -0.49, 26.89], [-13.86, -9.7, 27.25], [-5.99, -8.05, 28.03], [-10.15, -6.26, 6.66], [-4.91, -7.01, 7.91], [-10.49, -8.35, 8.46], [-3.8, -6.57, 9.01], [-12.49, -9.59, 9.6], [-11.03, -8.97, 9.84], [-8.59, -0.0, 10.12], [-10.07, -10.17, 10.35], [-11.06, -7.79, 10.95], [-3.18, -6.01, 11.5], [-12.0, -7.19, 12.11], [-12.95, -8.37, 12.67], [-11.08, -6.57, 13.27], [-10.09, -9.58, 13.84], [-13.49, -8.97, 14.07], [-6.18, 0.0, 14.37], [-12.53, -10.16, 14.59], [-3.77, -7.78, 15.16], [-10.51, -5.99, 15.76], [-4.7, -7.18, 16.33], [-10.51, -8.37, 16.9], [-3.77, -6.57, 17.49], [-12.53, -9.58, 18.06], [-11.05, -8.97, 18.29], [-8.62, 0.0, 18.59], [-10.09, -10.16, 18.81], [-11.08, -7.78, 19.38], [-3.2, -5.99, 19.98], [-12.01, -7.18, 20.55], [-12.95, -8.37, 21.12], [-11.08, -6.57, 21.71], [-10.09, -9.58, 22.28], [-13.49, -8.97, 22.51], [-11.07, -10.76, 22.79], [-12.54, -10.16, 23.04], [-3.73, -7.78, 23.6], [-10.59, -6.14, 24.22], [-4.63, -7.15, 24.77], [-10.04, -8.53, 25.69], [-3.64, -6.57, 25.93], [-11.41, -10.51, 26.7], [-10.24, -9.41, 27.05], [-8.03, -0.2, 27.05], [-8.95, -10.3, 27.56], [-10.71, -8.44, 28.22], [-5.38, -4.77, 50.94], [-7.93, -5.78, 50.6], [-5.09, -4.88, 48.21], [-8.25, -5.66, 47.88], [-6.63, -4.21, 45.1], [-9.82, -4.99, 44.73], [-6.97, -4.09, 42.34], [-9.47, -5.1, 41.97], [-5.5, -4.72, 39.23], [-8.01, -5.75, 38.87], [-5.16, -4.85, 36.47], [-8.34, -5.62, 36.11], [-6.55, -4.32, 33.33], [-9.9, -5.21, 32.43], [-6.89, -3.95, 30.49], [-8.95, -5.4, 29.84], [-3.75, -1.18, 50.94], [-6.3, -2.19, 50.6], [-3.47, -1.3, 48.21], [-6.62, -2.07, 47.88], [-5.01, -0.62, 45.1], [-8.19, -1.4, 44.73], [-5.35, -0.5, 42.34], [-7.85, -1.52, 41.97], [-3.87, -1.13, 39.23], [-6.38, -2.16, 38.87], [-3.54, -1.26, 36.47], [-6.72, -2.03, 36.11], [-5.04, -0.79, 33.2], [-8.11, -1.48, 33.09], [-5.32, -0.35, 30.47], [-7.21, -1.59, 29.22], [-9.44, -2.98, 50.94], [-2.24, -3.99, 50.6], [-9.15, -3.09, 48.21], [-2.56, -3.86, 47.88], [-10.69, -2.42, 45.1], [-4.13, -3.19, 44.73], [-1.28, -2.29, 42.34], [-3.79, -3.31, 41.97], [-9.56, -2.93, 39.23], [-2.32, -3.95, 38.87], [-9.22, -3.06, 36.47], [-2.66, -3.83, 36.11], [-10.55, -2.61, 33.14], [-4.06, -3.35, 32.84], [-10.76, -2.45, 30.47], [-3.64, -3.22, 30.03], [-7.0, -8.36, 50.94], [-9.55, -9.37, 50.6], [-6.72, -8.47, 48.21], [-9.87, -9.25, 47.88], [-8.26, -7.8, 45.1], [-11.44, -8.57, 44.73], [-8.6, -7.68, 42.34], [-11.1, -8.69, 41.97], [-7.12, -8.31, 39.23], [-9.63, -9.34, 38.87], [-6.79, -8.44, 36.47], [-9.97, -9.21, 36.11], [-8.07, -7.84, 33.27], [-11.33, -8.71, 33.36], [-8.32, -7.83, 30.51], [-11.12, -8.45, 30.21], [-12.69, -10.15, 50.94], [-0.62, -0.4, 50.6], [-12.4, -10.27, 48.21], [-0.94, -0.27, 47.88], [-13.94, -9.6, 45.1], [-7.38, -10.37, 44.73], [-4.53, -9.47, 42.34], [-7.04, -10.49, 41.97], [-12.81, -10.1, 39.23], [-0.69, -0.36, 38.87], [-12.47, -10.23, 36.47], [-1.03, -0.24, 36.11], [-13.87, -9.74, 33.34], [-7.33, -10.49, 32.93], [-14.03, -9.53, 30.61], [-6.73, -10.63, 30.24], [-11.06, -6.56, 50.94], [-3.87, -7.58, 50.6], [-10.78, -6.68, 48.21], [-4.18, -7.45, 47.88], [-12.32, -6.01, 45.1], [-5.75, -6.78, 44.73], [-2.91, -5.88, 42.34], [-5.41, -6.9, 41.97], [-11.18, -6.52, 39.23], [-3.94, -7.54, 38.87], [-10.85, -6.65, 36.47], [-4.28, -7.42, 36.11], [-12.16, -6.22, 33.73], [-5.56, -6.79, 33.08], [-2.87, -5.82, 29.02], [-5.43, -7.12, 29.79]], "relaxed_positions_A": [[-5.28, -0.88, 6.66], [-9.78, -1.63, 7.91], [-5.61, -2.96, 8.46], [-8.67, -1.19, 9.01], [-7.62, -4.21, 9.6], [-6.15, -3.59, 9.84], [-8.59, -5.39, 10.12], [-5.19, -4.78, 10.35], [-6.19, -2.41, 10.95], [-8.05, -0.62, 11.5], [-7.13, -1.8, 12.11], [-8.07, -2.99, 12.67], [-6.2, -1.19, 13.27], [-5.22, -4.19, 13.84], [-8.62, -3.59, 14.07], [-6.18, -5.38, 14.37], [-7.66, -4.78, 14.59], [-8.64, -2.4, 15.16], [-5.64, -0.6, 15.76], [-9.57, -1.79, 16.33], [-5.64, -2.98, 16.9], [-8.64, -1.19, 17.49], [-7.66, -4.19, 18.06], [-6.18, -3.59, 18.29], [-8.62, -5.38, 18.59], [-5.22, -4.78, 18.81], [-6.2, -2.4, 19.38], [-8.07, -0.6, 19.98], [-7.14, -1.79, 20.55], [-8.07, -2.98, 21.12], [-6.2, -1.19, 21.71], [-5.22, -4.19, 22.28], [-8.62, -3.59, 22.51], [-6.17, -5.39, 22.81], [-7.65, -4.78, 23.04], [-8.64, -2.43, 23.64], [-5.72, -0.63, 24.18], [-9.57, -1.72, 24.75], [-5.67, -2.98, 25.35], [-8.62, -1.27, 25.99], [-7.7, -4.03, 26.81], [-6.13, -3.55, 26.8], [-8.93, -5.01, 27.16], [-5.28, -4.9, 27.15], [-5.88, -2.39, 27.87], [-0.4, -0.88, 6.66], [-4.91, -1.63, 7.91], [-10.49, -2.96, 8.46], [-3.8, -1.19, 9.01], [-2.75, -4.21, 9.6], [-11.03, -3.59, 9.84], [-3.71, -5.39, 10.12], [-10.07, -4.78, 10.35], [-1.31, -2.41, 10.95], [-3.18, -0.62, 11.5], [-2.26, -1.8, 12.11], [-3.2, -2.99, 12.67], [-1.33, -1.19, 13.27], [-10.09, -4.19, 13.84], [-3.74, -3.59, 14.07], [-11.05, -5.38, 14.37], [-2.78, -4.78, 14.59], [-3.77, -2.4, 15.16], [-0.76, -0.6, 15.76], [-4.7, -1.79, 16.33], [-10.51, -2.98, 16.9], [-3.77, -1.19, 17.49], [-2.78, -4.19, 18.06], [-11.05, -3.59, 18.29], [-3.74, -5.38, 18.59], [-10.09, -4.78, 18.81], [-1.33, -2.4, 19.38], [-3.2, -0.6, 19.98], [-2.26, -1.79, 20.55], [-3.2, -2.98, 21.12], [-1.33, -1.19, 21.71], [-10.09, -4.19, 22.28], [-3.74, -3.59, 22.51], [-11.05, -5.41, 22.84], [-2.76, -4.76, 23.06], [-3.84, -2.38, 23.53], [-0.61, -0.47, 24.16], [-4.76, -1.81, 24.71], [-10.73, -2.72, 25.23], [-3.66, -1.14, 25.63], [-2.95, -4.07, 26.32], [-1.67, -3.15, 26.63], [-3.73, -5.33, 26.98], [-10.27, -4.08, 27.31], [-2.19, -1.86, 27.53], [-5.28, -6.26, 6.66], [-9.78, -7.01, 7.91], [-5.61, -8.35, 8.46], [-8.67, -6.57, 9.01], [-7.62, -9.59, 9.6], [-6.15, -8.97, 9.84], [-3.71, -0.0, 10.12], [-5.19, -10.17, 10.35], [-6.19, -7.79, 10.95], [-8.05, -6.01, 11.5], [-7.13, -7.19, 12.11], [-8.07, -8.37, 12.67], [-6.2, -6.57, 13.27], [-5.22, -9.58, 13.84], [-8.62, -8.97, 14.07], [-1.31, 0.0, 14.37], [-7.66, -10.16, 14.59], [-8.64, -7.78, 15.16], [-5.64, -5.99, 15.76], [-9.57, -7.18, 16.33], [-5.64, -8.37, 16.9], [-8.64, -6.57, 17.49], [-7.66, -9.58, 18.06], [-6.18, -8.97, 18.29], [-3.74, 0.0, 18.59], [-5.22, -10.16, 18.81], [-6.2, -7.78, 19.38], [-8.07, -5.99, 19.98], [-7.14, -7.18, 20.55], [-8.07, -8.37, 21.12], [-6.2, -6.57, 21.71], [-5.22, -9.58, 22.28], [-8.62, -8.97, 22.51], [-6.17, -10.75, 22.79], [-7.66, -10.17, 23.03], [-8.64, -7.78, 23.67], [-5.6, -5.99, 24.2], [-9.54, -7.19, 24.91], [-5.5, -8.34, 25.4], [-8.9, -6.23, 26.09], [-6.57, -10.3, 26.61], [-5.58, -9.05, 26.86], [-2.94, -0.49, 26.9], [-13.87, -9.72, 27.24], [-6.0, -8.04, 27.99], [-10.15, -6.26, 6.66], [-4.91, -7.01, 7.91], [-10.49, -8.35, 8.46], [-3.8, -6.57, 9.01], [-12.49, -9.59, 9.6], [-11.03, -8.97, 9.84], [-8.59, -0.0, 10.12], [-10.07, -10.17, 10.35], [-11.06, -7.79, 10.95], [-3.18, -6.01, 11.5], [-12.0, -7.19, 12.11], [-12.95, -8.37, 12.67], [-11.08, -6.57, 13.27], [-10.09, -9.58, 13.84], [-13.49, -8.97, 14.07], [-6.18, 0.0, 14.37], [-12.53, -10.16, 14.59], [-3.77, -7.78, 15.16], [-10.51, -5.99, 15.76], [-4.7, -7.18, 16.33], [-10.51, -8.37, 16.9], [-3.77, -6.57, 17.49], [-12.53, -9.58, 18.06], [-11.05, -8.97, 18.29], [-8.62, 0.0, 18.59], [-10.09, -10.16, 18.81], [-11.08, -7.78, 19.38], [-3.2, -5.99, 19.98], [-12.01, -7.18, 20.55], [-12.95, -8.37, 21.12], [-11.08, -6.57, 21.71], [-10.09, -9.58, 22.28], [-13.49, -8.97, 22.51], [-11.07, -10.76, 22.79], [-12.54, -10.16, 23.03], [-3.72, -7.76, 23.59], [-10.59, -6.15, 24.21], [-4.62, -7.15, 24.78], [-10.04, -8.53, 25.68], [-3.64, -6.56, 25.93], [-11.42, -10.51, 26.69], [-10.26, -9.41, 27.05], [-8.03, -0.21, 27.05], [-8.96, -10.3, 27.54], [-10.73, -8.45, 28.21], [-5.35, -4.83, 50.96], [-7.9, -5.84, 50.63], [-5.06, -4.94, 48.23], [-8.22, -5.71, 47.9], [-6.6, -4.27, 45.12], [-9.79, -5.04, 44.75], [-6.94, -4.14, 42.36], [-9.45, -5.16, 41.99], [-5.47, -4.78, 39.25], [-7.98, -5.8, 38.89], [-5.13, -4.91, 36.49], [-8.31, -5.68, 36.13], [-6.52, -4.36, 33.36], [-10.01, -5.25, 32.3], [-6.89, -3.97, 30.44], [-8.95, -5.47, 29.83], [-3.72, -1.24, 50.96], [-6.28, -2.25, 50.63], [-3.44, -1.35, 48.23], [-6.59, -2.12, 47.9], [-4.98, -0.68, 45.12], [-8.16, -1.45, 44.75], [-5.32, -0.55, 42.36], [-7.82, -1.57, 41.99], [-3.84, -1.19, 39.25], [-6.35, -2.21, 38.89], [-3.51, -1.32, 36.49], [-6.69, -2.09, 36.13], [-5.05, -0.8, 33.21], [-8.09, -1.52, 33.09], [-5.36, -0.33, 30.47], [-7.21, -1.63, 29.22], [-9.41, -3.03, 50.96], [-2.21, -4.04, 50.63], [-9.12, -3.15, 48.23], [-2.53, -3.92, 47.9], [-10.66, -2.47, 45.12], [-4.1, -3.25, 44.75], [-1.26, -2.35, 42.36], [-3.76, -3.36, 41.99], [-9.53, -2.98, 39.25], [-2.29, -4.01, 38.89], [-9.19, -3.11, 36.49], [-2.63, -3.88, 36.13], [-10.53, -2.66, 33.14], [-4.05, -3.36, 32.79], [-10.72, -2.46, 30.46], [-3.63, -3.18, 30.03], [-6.97, -8.41, 50.96], [-9.52, -9.43, 50.63], [-6.69, -8.53, 48.23], [-9.84, -9.3, 47.9], [-8.23, -7.86, 45.12], [-11.41, -8.63, 44.75], [-8.57, -7.73, 42.36], [-11.07, -8.75, 41.99], [-7.09, -8.36, 39.25], [-9.6, -9.39, 38.89], [-6.76, -8.49, 36.49], [-9.94, -9.27, 36.13], [-8.02, -7.88, 33.26], [-11.33, -8.75, 33.37], [-8.28, -7.9, 30.49], [-11.13, -8.44, 30.23], [-12.66, -10.21, 50.96], [-0.59, -0.45, 50.63], [-12.37, -10.32, 48.23], [-0.91, -0.33, 47.9], [-13.91, -9.65, 45.12], [-7.35, -10.42, 44.75], [-4.51, -9.52, 42.36], [-7.01, -10.54, 41.99], [-12.78, -10.16, 39.25], [-0.67, -0.42, 38.89], [-12.44, -10.29, 36.49], [-1.0, -0.29, 36.13], [-13.87, -9.79, 33.38], [-7.31, -10.54, 32.91], [-14.03, -9.52, 30.6], [-6.74, -10.65, 30.22], [-11.04, -6.62, 50.96], [-3.84, -7.63, 50.63], [-10.75, -6.73, 48.23], [-4.16, -7.51, 47.9], [-12.29, -6.06, 45.12], [-5.73, -6.83, 44.75], [-2.88, -5.94, 42.36], [-5.38, -6.95, 41.99], [-11.15, -6.57, 39.25], [-3.92, -7.6, 38.89], [-10.82, -6.7, 36.49], [-4.25, -7.47, 36.13], [-12.18, -6.3, 33.79], [-5.5, -6.81, 33.09], [-2.85, -5.8, 29.01], [-5.44, -7.14, 29.78]], "largest_force_eV_per_A": 0.062}, "notes_on_the_results": {"warnings": ["Alone, the slab of SiO₂ has states deep in its gap, as a face that isn't fully reconstructed does. Its bare levels, the dipole and the work may therefore be far from a real surface's, and so may the line-up where the crystals hardly bond.", "The joined cell has rearranged, moving an atom of O in SiO₂ by 1.5 Å and an atom of Se in SnSe by 1.6 Å, and another search could end elsewhere.", "Alone, the slab of SiO₂ has rearranged, moving an atom of O by 1.6 Å. Its bare levels are that slab's, and the work is measured against it."]}, "run_times": ["structure search with the learned potential PET-MAD and D3 (276 atoms): 1,435 s on 16 vCPUs (AMD EPYC).", "r²SCAN+rVV10 potentials and edges of a bulk crystal in our DFT code, 2 runs (8 to 9 atoms): 8 to 18 s each on 16 vCPUs (AMD EPYC).", "HSE06 band edges of a bulk crystal in our DFT code, 2 runs (8 to 9 atoms): 15 to 16 s each on 16 vCPUs (AMD EPYC).", "r²SCAN+rVV10 relaxation of a slab in our DFT code, 5 runs (96 to 276 atoms): 207 to 1,627 s each on 16 vCPUs (AMD EPYC, Intel Xeon).", "r²SCAN+rVV10 single point of a slab in our DFT code, 2 runs (276 atoms): 258 to 560 s each on 60 vCPUs (AMD EPYC, Intel Xeon).", "r²SCAN+rVV10 single point of a slab in our DFT code, 3 runs (96 to 180 atoms): 94 to 159 s each on 16 vCPUs (AMD EPYC, Intel Xeon)."]}